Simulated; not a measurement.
{"material": "Pnma Ca₂SiO₄(010) on R-3c Ga₂O₃(01-12)", "family": "junctions of semiconductors and insulators", "design": {"substrate": "Ga2O3 R-3c", "film": "Ca2SiO4", "fit": 1}, "method": "One abrupt interface between two stoichiometric slabs in vacuum, at 0 K, with the film strained to the substrate. Indices are on the axes of each space group's standard setting. Each crystal was relaxed beforehand in r²SCAN+rVV10 in VASP. The learned potential PET-MAD ranked its faces and endings, and with D3 chose the arrangement, and but for magnetic metals and some other magnets set the film's thinning and inner displacements and each slab's far face, which DFT holds as they are. r²SCAN+rVV10 in our DFT code (PAW, 480 eV, dipole correction) relaxed up to 6 Å on each side of the interface, and the same atoms of each slab alone, for up to three pairs of endings. The values are those of the pair with the highest work of separation less the cost of its two cuts, which is the potential's less what the bare slabs gain in DFT. Band edges are those of the unstrained bulk crystals in HSE06, plus any spin–orbit shift from r²SCAN in VASP, lined up by the atoms' potentials in each slab's middle, and followed to the interface along any field there.", "check_against_measurements": {"summary": "The valence offsets were compared with published measurements on 103 pairs, whatever face was measured, and the conduction offsets on 40, many of them derived from measured gaps. They were 0.91 and 0.93 eV off (root mean square). Half of the valence offsets were within 0.38 eV, but 19 missed by over 1 eV, and the worst by 3.9 eV. Sorted afterwards, those with a face that is said to be made neutral by a partly filled plane, or with a warning of a field, did no better than predicting no change, and those with a gap of over 6 eV were about 1.2 eV off. The work and the dipole are unchecked. About a fifth of the library was added after this comparison: most of its magnets, ordered alloys and semimetals, every crystal of over 24 atoms, and those with Pr, Nd or a noble gas.", "properties": {"valence offset": {"bar": "missed, with a mean error in a change of 0.92 eV, against a bar of 0.35 and 1.76 for predicting no change", "least_change_taken_as_resolved": "0.95 eV"}, "conduction offset": {"bar": "missed, with a mean error in a change of 0.70 eV, against a bar of 0.35 and 1.42 for predicting no change", "least_change_taken_as_resolved": "0.95 eV"}}}, "known_limit": "Our DFT code often warns that a k-mesh, which is shifted off Γ, lacks the crystal's symmetry. For 107 bulk crystals with that warning, the HSE06 gaps were within 0.1 eV of VASP's. Its effect on the slabs is untested.", "warnings": ["Only those faces of Ca₂SiO₄ that have small cells were tried, so it may have one of lower energy.", "Nothing tests how far the two crystals would react in time, or whether this interface could be grown. Other faces, endings or oxygen contents can give very different values."], "caution": "Some of these results are doubtful; see the notes after them.", "substrate": {"formula": "Ga2O3", "space_group": "R-3c", "lattice_lengths_A": [4.985, 4.985, 13.421], "face": "(01-12)", "cells_in_the_ending": 1, "outer_planes_before_relaxing": "O₂, Ga₂ at 0.3 Å, O₂ at 1.1 Å, Ga₂ at 1.9 Å", "on_the_relaxed_bare_face": "each element's outermost atom lies at a depth of 0.0 Å for O and 0.4 Å for Ga", "hse06_gap_eV": 4.63, "r2scan_rvv10_gap_without_spin_orbit_coupling_eV": 3.53, "spin_orbit_coupling_included": true, "bare_ionisation_energy_eV": 8.14, "bare_electron_affinity_eV": 3.51}, "film": {"formula": "Ca2SiO4", "space_group": "Pnma", "lattice_lengths_A": [11.174, 6.745, 5.072], "face": "(010)", "cells_in_the_ending": 1, "outer_planes_before_relaxing": "Ca, O₂ at 0.4 Å, Ca₂Si₂O₄ at 1.7 Å (the cut goes through a plane of Ca₂, and leaves it partly filled, with Ca)", "on_the_relaxed_bare_face": "each element's outermost atom lies at a depth of 0.0 Å for Ca, 0.0 Å for O and 1.4 Å for Si", "note": "The lattice lengths are the unstrained crystal's, and the bare levels the strained film's.", "hse06_gap_eV": 5.93, "r2scan_rvv10_gap_without_spin_orbit_coupling_eV": 4.7, "spin_orbit_coupling_included": false, "bare_ionisation_energy_eV": 6.31, "bare_electron_affinity_eV": 0.38}, "fit": "1 cell of Ca₂SiO₄(010) on 2 of Ga₂O₃(01-12), with [001] along [2-1-10], in 53.0 Å² and 184 atoms; the film is strained by −1.7% and −4.8% in the plane and +3.0% along its normal", "values": {"valence_offset_eV": 0.04, "conduction_offset_eV": 1.33, "work_of_separation_J_per_m2": 1.5, "shortest_distance_across_A": 1.95, "interface_dipole_eV": -1.8, "alignment": "between types I and II, as the two valence edges are nearly level"}, "standard_errors": {}, "definitions": {"valence_offset_eV": "The film's valence edge less the substrate's.", "conduction_offset_eV": "The film's conduction edge less the substrate's.", "work_of_separation_J_per_m2": "The energy to part the interface into two relaxed slabs, with the film still strained.", "shortest_distance_across_A": "The shortest distance between an atom of the substrate and one of the film.", "interface_dipole_eV": "How far joining raises the film's levels against the substrate's, from where a common vacuum level puts them."}, "search": ["the learned potential PET-MAD, with D3's dispersion, relaxed 32 placings, and has a work of separation of 1.54 J/m² for this one", "Ga₂O₃ ends, before relaxing and in one cell of its face, in O₂, Ga₂ at 0.3 Å, O₂ at 1.1 Å, Ga₂ at 1.9 Å", "Ca₂SiO₄ ends, before relaxing and in one cell of its face, in Ca, O₂ at 0.4 Å, Ca₂Si₂O₄ at 1.7 Å (the cut goes through a plane of Ca₂, and leaves it partly filled, with Ca)"], "other_endings": [], "bonding": "shortest distance across 1.95 Å (O–Ga, the film's atom first); contacts within 1.17 times their covalent radii and 0.7 Å of both atoms' shortest: O–Ga 5.7 per nm² at 1.95–2.00 Å, Ca–O 9.4 per nm² at 2.24–2.56 Å, Ca–Ga 1.9 per nm² at 3.10 Å", "structure": {"cell_A": [[4.985, 0.0, 0.0], [0.0, 10.639, 0.0], [0.0, 0.0, 51.2]], "symbols": "O O Ga Ga O O Ga Ga O O O O Ga Ga O O Ga Ga O O O O Ga Ga O O Ga Ga O O O O Ga Ga O O Ga Ga O O O O Ga Ga O O Ga Ga O O O O Ga Ga O O Ga Ga O O O O Ga Ga O O Ga Ga O O O O Ga Ga O O Ga Ga O O O O Ga Ga O O Ga Ga O O O O Ga Ga O O Ga Ga O O Ca O O Ca Ca Si Si O O O O O O Ca Ca O O Ca Ca Si Si O O O O O O Ca Ca O O Ca Ca Si Si O O O O O O Ca Ca O O Ca Ca Si Si O O O O O O Ca Ca O O Ca Ca Si Si O O O O O O Ca Ca O O Ca Ca Si Si O O O O O O Ca", "substrate_atoms": 100, "positions_from_the_learned_potential_A": [[0.73, 3.52, 6.59], [1.76, 0.87, 6.59], [2.32, 2.64, 7.02], [0.18, 5.3, 7.02], [4.03, 1.43, 7.58], [3.45, 4.09, 7.58], [4.94, 2.93, 8.39], [2.54, 0.27, 8.39], [1.71, 2.19, 8.82], [0.78, 4.85, 8.82], [3.26, 0.43, 10.18], [4.22, 3.09, 10.18], [0.0, 4.99, 10.55], [2.49, 2.33, 10.55], [1.51, 3.79, 11.31], [0.98, 1.13, 11.31], [2.49, 5.26, 12.07], [4.99, 2.6, 12.07], [4.23, 4.5, 12.41], [3.25, 1.84, 12.41], [0.76, 2.76, 13.83], [1.74, 0.1, 13.83], [2.49, 2.0, 14.17], [4.99, 4.66, 14.17], [4.01, 0.81, 14.94], [3.47, 3.47, 14.94], [4.99, 2.28, 15.7], [2.49, 4.94, 15.7], [1.74, 1.52, 16.04], [0.76, 4.18, 16.04], [3.25, 5.1, 17.47], [4.23, 2.44, 17.47], [4.99, 4.33, 17.8], [2.49, 1.67, 17.8], [1.52, 3.15, 18.57], [0.99, 0.48, 18.53], [2.47, 4.65, 19.34], [0.01, 1.94, 19.27], [4.21, 3.88, 19.65], [3.29, 1.15, 19.59], [0.77, 2.04, 21.0], [1.69, 4.8, 21.11], [2.49, 1.28, 21.27], [4.9, 4.11, 21.39], [3.83, 0.19, 22.35], [3.4, 2.75, 22.0], [0.02, 1.67, 22.71], [2.34, 4.11, 22.9], [1.32, 0.85, 23.78], [0.6, 3.45, 23.1], [0.73, 8.84, 6.59], [1.76, 6.18, 6.59], [2.32, 7.96, 7.02], [0.18, 10.62, 7.02], [4.03, 6.75, 7.58], [3.45, 9.41, 7.58], [4.94, 8.25, 8.39], [2.54, 5.59, 8.39], [1.71, 7.51, 8.82], [0.78, 10.17, 8.82], [3.26, 5.75, 10.18], [4.22, 8.41, 10.18], [0.0, 10.3, 10.55], [2.49, 7.65, 10.55], [1.51, 9.11, 11.31], [0.98, 6.45, 11.31], [2.49, 10.58, 12.07], [4.99, 7.92, 12.07], [4.23, 9.82, 12.41], [3.25, 7.16, 12.41], [0.76, 8.08, 13.83], [1.74, 5.42, 13.83], [2.49, 7.32, 14.17], [4.99, 9.98, 14.17], [4.01, 6.13, 14.94], [3.47, 8.79, 14.94], [4.99, 7.6, 15.7], [2.49, 10.26, 15.7], [1.74, 6.84, 16.04], [0.76, 9.5, 16.04], [3.25, 10.42, 17.47], [4.23, 7.76, 17.47], [4.99, 9.65, 17.8], [2.49, 6.99, 17.8], [1.5, 8.44, 18.58], [0.98, 5.81, 18.57], [2.48, 9.89, 19.34], [0.01, 7.28, 19.39], [4.23, 9.16, 19.74], [3.27, 6.51, 19.75], [0.78, 7.38, 21.15], [1.67, 10.16, 21.06], [2.53, 6.7, 21.54], [4.96, 9.36, 21.55], [3.89, 5.44, 22.4], [3.49, 8.14, 22.37], [0.09, 7.16, 23.06], [2.39, 9.88, 23.42], [1.53, 5.98, 23.62], [0.84, 8.89, 23.26], [1.97, 9.32, 44.61], [1.78, 7.05, 44.11], [0.73, 0.68, 44.57], [2.13, 2.23, 43.27], [4.64, 7.33, 42.81], [4.94, 0.22, 43.22], [1.98, 5.68, 43.18], [1.28, 4.25, 43.52], [0.56, 9.36, 42.95], [3.32, 0.09, 43.32], [3.55, 5.44, 42.99], [0.53, 1.12, 41.97], [1.2, 6.12, 41.75], [4.79, 4.25, 41.65], [2.15, 9.97, 41.38], [3.57, 8.11, 41.01], [3.09, 2.6, 41.07], [2.08, 6.74, 39.74], [4.78, 1.52, 39.68], [4.28, 8.79, 39.71], [2.56, 3.43, 39.76], [3.32, 4.88, 39.8], [3.6, 10.29, 39.68], [0.9, 8.9, 39.74], [0.95, 3.54, 39.71], [3.17, 2.7, 38.41], [3.67, 8.02, 38.41], [2.18, 9.81, 37.99], [4.67, 4.49, 37.99], [1.18, 6.27, 37.58], [0.68, 0.96, 37.58], [2.29, 2.18, 36.26], [4.55, 7.5, 36.26], [0.05, 0.23, 36.26], [1.8, 5.54, 36.26], [1.11, 4.05, 36.26], [0.75, 9.38, 36.26], [3.42, 0.12, 36.26], [3.42, 5.43, 36.26], [0.68, 0.96, 34.93], [1.18, 6.28, 34.93], [4.67, 4.49, 34.52], [2.18, 9.81, 34.52], [3.67, 8.02, 34.11], [3.17, 2.7, 34.11], [2.06, 6.8, 32.78], [4.78, 1.48, 32.78], [4.3, 8.75, 32.78], [2.55, 3.43, 32.78], [3.24, 4.92, 32.78], [3.6, 10.24, 32.78], [0.93, 8.87, 32.78], [0.93, 3.54, 32.78], [3.17, 2.7, 31.46], [3.67, 8.02, 31.46], [2.18, 9.81, 31.04], [4.67, 4.49, 31.05], [1.18, 6.27, 30.63], [0.68, 0.96, 30.63], [2.29, 2.13, 29.37], [4.53, 7.53, 29.24], [0.07, 0.21, 29.31], [1.79, 5.54, 29.31], [1.16, 4.01, 29.37], [0.81, 9.39, 29.25], [3.44, 0.09, 29.33], [3.4, 5.43, 29.33], [0.63, 1.02, 28.0], [1.07, 6.22, 28.01], [4.64, 4.24, 27.74], [2.25, 10.03, 27.44], [3.53, 8.19, 27.14], [3.15, 2.35, 27.02], [1.98, 6.9, 25.95], [4.94, 1.18, 25.76], [4.34, 8.6, 25.76], [2.46, 3.41, 25.98], [3.03, 4.9, 26.34], [3.42, 9.81, 25.08], [0.8, 9.15, 26.1], [0.84, 3.37, 26.02], [3.07, 3.21, 24.49], [4.39, 7.17, 24.94], [4.69, 4.83, 24.62]], "relaxed_positions_A": [[0.73, 3.52, 6.59], [1.76, 0.87, 6.59], [2.32, 2.64, 7.02], [0.18, 5.3, 7.02], [4.03, 1.43, 7.58], [3.45, 4.09, 7.58], [4.94, 2.93, 8.39], [2.54, 0.27, 8.39], [1.71, 2.19, 8.82], [0.78, 4.85, 8.82], [3.26, 0.43, 10.18], [4.22, 3.09, 10.18], [0.0, 4.99, 10.55], [2.49, 2.33, 10.55], [1.51, 3.79, 11.31], [0.98, 1.13, 11.31], [2.49, 5.26, 12.07], [4.99, 2.6, 12.07], [4.23, 4.5, 12.41], [3.25, 1.84, 12.41], [0.76, 2.76, 13.83], [1.74, 0.1, 13.83], [2.49, 2.0, 14.17], [4.99, 4.66, 14.17], [4.01, 0.81, 14.94], [3.47, 3.47, 14.94], [4.99, 2.28, 15.7], [2.49, 4.94, 15.7], [1.74, 1.52, 16.04], [0.76, 4.18, 16.04], [3.25, 5.1, 17.47], [4.23, 2.44, 17.47], [4.99, 4.33, 17.8], [2.49, 1.67, 17.8], [1.52, 3.15, 18.57], [0.99, 0.48, 18.52], [2.47, 4.65, 19.34], [0.01, 1.94, 19.26], [4.21, 3.88, 19.65], [3.29, 1.16, 19.6], [0.76, 2.03, 20.99], [1.69, 4.8, 21.1], [2.48, 1.28, 21.27], [4.9, 4.12, 21.39], [3.82, 0.19, 22.35], [3.39, 2.75, 21.99], [0.01, 1.68, 22.71], [2.34, 4.11, 22.89], [1.3, 0.85, 23.77], [0.6, 3.45, 23.1], [0.73, 8.84, 6.59], [1.76, 6.18, 6.59], [2.32, 7.96, 7.02], [0.18, 10.62, 7.02], [4.03, 6.75, 7.58], [3.45, 9.41, 7.58], [4.94, 8.25, 8.39], [2.54, 5.59, 8.39], [1.71, 7.51, 8.82], [0.78, 10.17, 8.82], [3.26, 5.75, 10.18], [4.22, 8.41, 10.18], [0.0, 10.3, 10.55], [2.49, 7.65, 10.55], [1.51, 9.11, 11.31], [0.98, 6.45, 11.31], [2.49, 10.58, 12.07], [4.99, 7.92, 12.07], [4.23, 9.82, 12.41], [3.25, 7.16, 12.41], [0.76, 8.08, 13.83], [1.74, 5.42, 13.83], [2.49, 7.32, 14.17], [4.99, 9.98, 14.17], [4.01, 6.13, 14.94], [3.47, 8.79, 14.94], [4.99, 7.6, 15.7], [2.49, 10.26, 15.7], [1.74, 6.84, 16.04], [0.76, 9.5, 16.04], [3.25, 10.42, 17.47], [4.23, 7.76, 17.47], [4.99, 9.65, 17.8], [2.49, 6.99, 17.8], [1.51, 8.44, 18.58], [0.98, 5.81, 18.57], [2.48, 9.89, 19.34], [0.01, 7.28, 19.39], [4.23, 9.16, 19.74], [3.27, 6.51, 19.74], [0.79, 7.37, 21.15], [1.66, 10.16, 21.04], [2.54, 6.71, 21.54], [4.96, 9.36, 21.55], [3.89, 5.44, 22.4], [3.5, 8.14, 22.36], [0.09, 7.17, 23.06], [2.39, 9.9, 23.43], [1.53, 5.99, 23.61], [0.85, 8.89, 23.25], [1.98, 9.32, 44.62], [1.78, 7.05, 44.12], [0.73, 0.68, 44.58], [2.14, 2.24, 43.28], [4.65, 7.33, 42.82], [4.95, 0.22, 43.23], [1.99, 5.69, 43.18], [1.29, 4.25, 43.53], [0.57, 9.36, 42.96], [3.33, 0.09, 43.33], [3.56, 5.44, 43.0], [0.54, 1.13, 41.98], [1.21, 6.12, 41.76], [4.8, 4.25, 41.66], [2.16, 9.98, 41.39], [3.58, 8.11, 41.01], [3.1, 2.6, 41.08], [2.09, 6.75, 39.75], [4.79, 1.52, 39.68], [4.28, 8.79, 39.71], [2.57, 3.43, 39.76], [3.32, 4.88, 39.81], [3.61, 10.3, 39.69], [0.91, 8.91, 39.75], [0.96, 3.54, 39.72], [3.18, 2.7, 38.41], [3.68, 8.02, 38.41], [2.18, 9.81, 38.0], [4.68, 4.49, 38.0], [1.19, 6.27, 37.59], [0.69, 0.96, 37.59], [2.3, 2.18, 36.26], [4.56, 7.5, 36.26], [0.06, 0.23, 36.26], [1.81, 5.55, 36.26], [1.12, 4.06, 36.26], [0.76, 9.38, 36.26], [3.43, 0.12, 36.26], [3.43, 5.43, 36.27], [0.69, 0.96, 34.94], [1.19, 6.28, 34.94], [4.68, 4.49, 34.53], [2.18, 9.81, 34.53], [3.68, 8.02, 34.12], [3.18, 2.7, 34.12], [2.07, 6.8, 32.79], [4.79, 1.48, 32.79], [4.3, 8.75, 32.79], [2.55, 3.43, 32.79], [3.25, 4.92, 32.79], [3.61, 10.24, 32.79], [0.93, 8.87, 32.79], [0.94, 3.54, 32.79], [3.18, 2.7, 31.47], [3.68, 8.02, 31.46], [2.18, 9.81, 31.05], [4.68, 4.49, 31.05], [1.19, 6.27, 30.64], [0.69, 0.96, 30.64], [2.3, 2.13, 29.37], [4.54, 7.53, 29.25], [0.08, 0.21, 29.31], [1.8, 5.53, 29.32], [1.16, 4.01, 29.38], [0.82, 9.39, 29.26], [3.45, 0.09, 29.34], [3.41, 5.42, 29.34], [0.63, 1.03, 28.01], [1.09, 6.21, 28.01], [4.65, 4.23, 27.75], [2.26, 10.04, 27.44], [3.54, 8.2, 27.14], [3.15, 2.35, 27.01], [2.0, 6.9, 25.96], [4.94, 1.2, 25.77], [4.35, 8.61, 25.76], [2.46, 3.43, 25.98], [3.05, 4.91, 26.34], [3.44, 9.83, 25.08], [0.83, 9.15, 26.09], [0.85, 3.39, 26.01], [3.08, 3.22, 24.48], [4.38, 7.18, 24.93], [4.69, 4.84, 24.61]], "largest_force_eV_per_A": 0.074}, "notes_on_the_results": {"warnings": ["Ca₂SiO₄'s bare levels, and so the dipole, are those of its partly filled plane, and may be far from a real surface's. So may the line-up, where the crystals hardly bond."]}, "run_times": ["structure search with the learned potential PET-MAD and D3 (184 atoms): 517 s on 16 vCPUs (Intel Xeon).", "r²SCAN+rVV10 potentials and edges of a bulk crystal in our DFT code, 2 runs (10 to 28 atoms): 5 to 15 s each on 16 vCPUs (AMD EPYC).", "HSE06 band edges of a bulk crystal in our DFT code (10 atoms): 7 s on 16 vCPUs (AMD EPYC).", "HSE06 band edges of a bulk crystal in our DFT code (28 atoms): 21 s on 60 vCPUs (AMD EPYC).", "r²SCAN+rVV10 relaxation of a slab in our DFT code, 3 runs (84 to 184 atoms): 103 to 783 s each on 16 vCPUs (Intel Xeon).", "r²SCAN+rVV10 single point of a slab in our DFT code, 3 runs (84 to 184 atoms): 40 to 119 s each on 16 vCPUs (Intel Xeon)."]}